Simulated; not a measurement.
{"series": "Substitutional Mo at the prismatic ⟨a⟩ edge dislocation in hcp elements", "what_changes": "the host", "about": "These values are gathered from the members' own records, and the series may have further members that aren't given here. A pair of members is compared in the methods that have both. The methods disagree on it if two put it in opposite orders, each by more than any stated margin, and it's otherwise too close to tell if one is within that margin. Signs are counted likewise. A percentage is null where the mean size is within the margin. Agreement between methods doesn't show that they're right.", "quantities": [{"quantity": "the binding energy at the best place found, in eV (positive for attraction)", "methods_and_checks": ["Plane-wave PAW DFT, on periodic arrays of dislocations 1 to 4 nm apart. PBEsol relaxed the structures, or RPBE those of Fe, Co and Ni, and the other methods are single points. This kind of calculation narrowly missed its check against measurements. r²SCAN gave 9 of 13 bindings within a factor of 1.5 (median error 18%), while H in Al, N in Fe, O in Ta and Ag in Al were 36 to 70% too weak. Differences between like cases had 13 of 16 signs right, but a median error of 53%, where 50% was allowed. That covers only the hosts Al, Fe, Ni, Cu, Ag, Ta and W."], "members": [{"member": "Ti", "PBEsol": 0.8}, {"member": "Co", "note": "Its record lists doubts."}, {"member": "Zr"}, {"member": "Ru"}]}]}